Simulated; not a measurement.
{"formula": "ScVSb", "space_group": "Pnma", "property": "magnetic ordering temperature, exchange couplings and magnons", "method": {"name": "r²SCAN linear response, with a classical Monte Carlo", "program": "The DFT code and UppASD 6.0.2"}, "notes": ["The spins are turned slightly, with all the electrons free to relax, and the energy is mapped on E = −Σ J e·e over pairs of unit vectors, so a positive J favours parallel spins.", "The Curie–Weiss temperature is much rougher than an ordering temperature, and can have the wrong sign where couplings compete.", "A coupling's neighbours are the number of such pairs that an atom of its first site has, on average.", "The values leave out spin–orbit coupling.", "The remaining notes are on the crystal's structure and ground state.", "r²SCAN's large moments on V made several metals' volumes over 5% too large in our tests."], "caution": "Some of these results are doubtful; see the notes after them.", "values": {"neel_temperature_K": 625, "mean_field_temperature_K": 1360, "curie_weiss_temperature_K": -1380, "model_keeps_the_order": true, "magnon_bandwidth_meV": 316, "fastest_magnon_speed_km_per_s": 98, "slowest_magnon_speed_km_per_s": 71, "mean_spins_with_what_they_induce_μB": {"V": 2.13}, "chief_couplings": [{"pair": "V–V", "distance_Å": 2.68, "neighbours": 2, "spins": "opposed", "J_meV": -160.4}, {"pair": "V–V", "distance_Å": 4.17, "neighbours": 2, "spins": "parallel", "J_meV": -13.2}, {"pair": "V–V", "distance_Å": 4.99, "neighbours": 2, "spins": "opposed", "J_meV": 8.9}, {"pair": "V–V", "distance_Å": 5.04, "neighbours": 4, "spins": "parallel", "J_meV": 7.2}, {"pair": "V–V", "distance_Å": 5.89, "neighbours": 2, "spins": "opposed", "J_meV": -15.2}, {"pair": "V–V", "distance_Å": 5.92, "neighbours": 2, "spins": "opposed", "J_meV": -4.8}]}, "structure": {"cell": {"a": 7.047, "b": 4.171, "c": 8.294}, "sites": [["Sc", "4c", 0.055, 0.25, 0.1702], ["V", "4c", 0.1115, 0.25, 0.5371], ["Sb", "4c", 0.2397, 0.25, 0.8551]], "relaxed_in": "r²SCAN", "starting_structure": "a guess, made by putting other elements into a known structure and scaling its cell"}, "ground_state": {"method": "r²SCAN", "program": "dft", "energy_above_hull_meV_per_atom": 104, "magnetic_order": "antiferromagnetic"}, "notes_on_the_results": {"notes": ["The state that began with all its spins parallel has lost its moments, and lies 143 meV per spin above this order in r²SCAN, which is far less than parallel spins do in the model. So its spins don't follow the model, and none of these values can be relied on.", "In this calculation it is a metal.", "All of one atom's couplings add up to: V +353 meV. In such a sum each counts as positive where it favours this order. The model fades them out between 12 and 24 Å, and each sum is of the faded ones, though the chief couplings are given whole. In the model, parallel spins lie 354 meV per spin above this order, with the structure held.", "In the model this order is stable against every small turn, so no spiral, canting or other order lies lower.", "The magnons are from linear spin-wave theory without anisotropy. The higher magnons would be broadened by the electrons' spin flips.", "The response is on a k-mesh of 432 points, with a smearing of 0.1 eV.", "A metal's distant couplings converge slowly. In our test on 142 metals of up to 16 atoms, by the force theorem, a k-mesh 1.5 times as fine, with the couplings faded out by 36 Å, changed the mean-field temperature by a median 1%. It changed those stiffnesses and magnon speeds that we would give as values by a median 3%, and one in ten by over 14%, and it reversed the order's stability against small turns in 9 of the metals.", "The remaining notes are on the crystal's structure and ground state.", "Only some starts reach its moments, and DFT often gives such a metal moments that the real one lacks, so this one's may not be real."]}, "run_times": {"this_property": ["r²SCAN single point (12 atoms, 60 k-points, spin-polarised, light settings): 20 s on 4 vCPUs (AMD EPYC).", "r²SCAN single point with exchange couplings (12 atoms, 432 k-points, spin-polarised): 18 min on 16 vCPUs (Intel Xeon).", "UppASD, classical Heisenberg Monte Carlo temperature scan with the model's ground state and spin waves (4 spins and 1,912 couplings per cell, supercells of some thousands of spins): 5.8 min on 2 vCPUs (Intel Xeon).", "Together these used 5.0 vCPU-hours."]}}